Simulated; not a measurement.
{"formula": "Na2Cr2HfS6", "space_group": "C2/m", "property": "magnetic ground state among collinear orders", "method": {"name": "r²SCAN", "program": "dft", "known_error": "On insulators without a U in our tests, it told rightly whether a magnet has a net moment or is an antiferromagnet in 124 of 135, missed measured ordered moments by 0.4 μB on average, and gave an order to 9 of 22 that really have none. Its competing phases and elements may have used any of our builds. Put on one zero, their energies agreed within 0.13 meV per atom in nine of ten, but about one magnetic run in fifty ended in another state."}, "notes": ["The moments are spins alone, and a site's is that within a sphere whose radius is about 0.4 of its atom's shortest bond.", "A label such as S2 counts that element's sites, in the structure's order.", "The values with spin–orbit coupling rest on a further run, with no atom moved and the spins started along c. All the others leave it out."], "caution": "Some of these results are doubtful; see the notes after them.", "values": {"magnetic_order": "antiferromagnetic", "kind_of_order_is_decided_in_this_method": true, "net_moment_μB_per_formula_unit": 0.0, "site_moments_μB": {"Cr": [2.75, -2.75], "S2": [0.04, -0.04]}, "with_spin_orbit": {"sizes_of_spin_moments_μB": {"Cr": 2.75}}, "without_it_on_the_same_k_points": {"sizes_of_spin_moments_μB": {"Cr": 2.75}}, "list_of_orders": [{"order": "the ground state's order (spins opposed in none of the Cr–Cr pairs at 3.55 Å, all at 3.58 Å and all at 7.01 Å)", "energy_meV_per_magnetic_atom": -1.7}, {"order": "spins opposed in none of the Cr–Cr pairs at 3.55 Å, all at 3.58 Å and none at 7.01 Å", "energy_meV_per_magnetic_atom": -1.6}, {"order": "spins opposed in none of the Cr–Cr pairs at 3.55 Å, none at 3.58 Å and all at 7.01 Å", "energy_meV_per_magnetic_atom": -0.4}, {"order": "parallel spins", "energy_meV_per_magnetic_atom": 0}, {"order": "spins opposed in all of the Cr–Cr pairs at 3.55 Å, all at 3.58 Å and half at 7.01 Å", "energy_meV_per_magnetic_atom": 11.2}]}, "structure": {"cell": {"a": 6.15, "b": 10.67, "c": 7.012, "beta": 106.75}, "sites": [["Na", "4g", 0, 0.1644, 0], ["Cr", "4h", 0, 0.3338, 0.5], ["Hf", "2c", 0, 0, 0.5], ["S", "4i", 0.2775, 0, 0.2933], ["S", "8j", 0.2394, 0.1737, 0.7039]], "relaxed_in": "r²SCAN", "starting_structure": "a guess, made by putting other elements into another crystal's structure, and relaxing or resizing it with learned potentials"}, "ground_state": {"method": "r²SCAN", "program": "dft", "energy_above_hull_meV_per_atom": 0}, "notes_on_the_results": {"notes": ["By their coarse meshes of k-points, the list's energies can be several meV off.", "Spins are opposed in 1/3 of the Cr–Cr pairs at 3.55 Å.", "This is the lowest state found from 13 collinear starts. The list's distances and energies, per Cr, are from rougher runs with fewer k-points, on the structure relaxed from parallel spins. With the two compared states relaxed and with the full k-points, this state lies 2.6 meV per Cr below parallel spins. The list leaves out further states, from +0.8 up.", "Without a U, the gap in r²SCAN of a compound with moments on an open d shell can be several times too narrow."]}}